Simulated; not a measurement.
{"formula": "Ca5Pt", "space_group": "Pnma", "property": "orbital make-up of the electronic states", "method": {"name": "r²SCAN, with Löwdin's projections of the states", "program": "our DFT code", "known_error": "In our tests on 61 crystals, our DFT code and VASP agreed within 0.05 eV on a centre and 1 point on a share nine times in ten, but another choice of orbitals often changes a share by 10 to 60% of itself, and typically moves a centre by 0.1 eV, or by 0.3 for an early metal's d and 0.7 for a metal's p."}, "notes": ["Our DFT code projects the states on free atoms' orbitals, made orthogonal by Löwdin's method, and our own script averages over energy, so counts and shares are approximate.", "A shell's centre is the mean energy of the middle 80% of its filled states, over all its element's atoms, and its marks are the means around their 10% and 90% points. Its count includes its share of the bonds, so a formally empty shell has one too.", "Energies are from the Fermi level, and states are counted down to −12 eV. A shell may have gaps between its marks, so its centre is a mean and needn't be a level. Weight in a distant band can pull a mark far out, and the centre too.", "Densities of states are of both spins, and are converged to about 5%, except beside narrow peaks and in dips. Those at the Fermi level are averaged over about 0.1 eV, so beside a steep edge they take in its tail.", "The rest of the states lies in shells that aren't named, such as most elements' outer s, or in no orbital, as between the atoms. Most metals' empty p shells aren't projected on, so their neighbours' counts and shares take in part of that weight.", "The empty d shell of Ca is projected on for the shares, and not for the counts.", "The d shell of Ca is wide enough to take in part of the neighbours' states, so its weight at the Fermi level can be too high.", "These states are calculated without spin–orbit coupling, which would split Pt 5d."], "structure": {"cell": {"a": 7.652, "b": 16.072, "c": 6.823}, "sites": [["Ca", "4c", 0.0943, 0.25, 0.157], ["Ca", "8d", 0.0353, 0.6445, 0.3229], ["Ca", "8d", 0.1906, 0.5629, 0.8517], ["Pt", "4c", 0.2616, 0.25, 0.5384]], "relaxed_in": "r²SCAN", "starting_structure": "a guess, made by putting other elements into another crystal's structure, and relaxing or resizing it with learned potentials"}, "values": {"filled_shells": {"Pt 5d": {"electrons_per_atom": 9.5, "centre_eV": -3.18, "lower_mark_eV": -3.3, "upper_mark_eV": -3.0}}, "states_at_the_fermi_level_per_eV_per_atom": 0.77, "mean_states_per_eV_per_atom_in_ranges_from_the_fermi_level": {"−1.5 to 0 eV": 0.57, "−0.3 to 0 eV": 0.68, "0 to 0.3 eV": 0.91, "0 to 1.5 eV": 1.15}, "shares_at_the_fermi_level_percent": {"Ca 3d": 62, "Pt 5d": 2, "the rest": 36}, "states_at_the_fermi_level_per_eV_per_atom_of_its_element": {"Ca 3d": 0.57, "Pt 5d": 0.092}}, "ground_state": {"method": "r²SCAN", "program": "our DFT code", "energy_above_hull_meV_per_atom": 0, "magnetic_order": "none"}, "notes_on_the_results": {"notes": ["Within 1.5 eV of the Fermi level the density of states, per eV and atom and averaged over about 0.1 eV, is highest (1.49) at +0.70 eV. Within 1.5 eV of the Fermi level it is lowest (0.46) at −0.80 eV."]}, "run_times": {"this_property": ["Our DFT code, r²SCAN single point with density of states, 2 runs (24 atoms, 75 k-points, 360-point k-mesh for the density of states): 78 to 94 s each on 16 vCPUs (AMD EPYC).", "Of these, the runs added for the analysis of the shells (methods run: r²SCAN) used 21 vCPU-minutes.", "Of these, the runs added for the analysis of the Fermi level (methods run: r²SCAN) used 25 vCPU-minutes.", "A calculation may also rest on runs that weren't added for it."]}}